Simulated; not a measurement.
{"material": "Immm Nb₃B₄(001) on P2₁3 RuSi(110)", "family": "metals on semiconductors and insulators", "design": {"substrate": "RuSi", "film": "Nb3B4", "fit": 1}, "method": "One abrupt interface between two stoichiometric slabs in vacuum, at 0 K, with the film strained to the substrate. Indices are on the axes of each space group's standard setting. Each crystal was relaxed beforehand in r²SCAN+rVV10 in VASP. The learned potential PET-MAD ranked its faces and endings, and with D3 chose the arrangement, and but for magnetic metals and some other magnets set the film's thinning and inner displacements and each slab's far face, which DFT holds as they are. r²SCAN+rVV10 in our DFT code (PAW, 480 eV, dipole correction) relaxed up to 6 Å on each side of the interface, and the same atoms of each slab alone, for up to three pairs of endings. The values are those of the pair with the highest work of separation less the cost of its two cuts, which is the potential's less what the bare slabs gain in DFT. Band edges are those of the unstrained bulk crystals in HSE06, plus any spin–orbit shift from r²SCAN in VASP, lined up by the atoms' potentials in each slab's middle, and followed to the interface along any field there.", "check_against_measurements": {"summary": "The barriers were compared with published measurements on 249 pairs, whatever face was measured and with a pair's two barriers related by its measured gap, and were 0.45 eV off for electrons and 0.53 for holes (root mean square), with the largest misses on wide gaps. Their differences between two substrates under one metal beat predicting none, though for electrons only narrowly without the gaps of over 5 eV, but those between two metals on one substrate didn't: they were 0.44 eV off against 0.38, though 70% of those measured at 0.2 eV or more had the right sign. The works were compared with those of 62 pairs, mostly from liquid drops on ceramics or glass and then raised by 28% (the median by which the solid metals' calculated surface energies exceed their liquids' measured surface tensions), and were 0.76 J/m² too high on average, most of all on nitrides, SiC and diamond, and their differences were worse than predicting none (1.04 against 0.54 J/m²). The dipole is unchecked. Where two metals' barriers were calculated to differ by 0.65 eV or more, the measured difference was typically a third of that, so a ranking of metals is the calculation's, and may not hold in real contacts. The 25 electron barriers that were calculated at 0.6 eV or less, with 1.5 eV or more for holes, were 0.5 eV too low on average. About a fifth of the library was added after this comparison: most of its magnets, ordered alloys and semimetals, every crystal of over 24 atoms, and those with Pr, Nd or a noble gas. Eleven electron barriers with those metals, seven of them Cr's, were then 0.77 eV off, or 0.43 without Cr on BN, which was 2.2 eV too low. Three more were stopped unfinished.", "properties": {"electron barrier": {"bar": "missed, with an error in a change of substrate of 0.63 eV, against a bar of 0.40 and 1.31 for predicting no change", "least_change_taken_as_resolved": "0.65 eV"}, "hole barrier": {"bar": "missed, with an error in a change of substrate of 0.80 eV, against a bar of 0.40 and 1.71 for predicting no change", "least_change_taken_as_resolved": "0.8 eV"}}, "failed": {"a barrier's change between two metals on one substrate": "an error of 0.44 eV, against a bar of 0.40 and 0.38 for predicting no change", "work of separation": "an error in a change of 1.04 J/m², against a bar of 0.45 and 0.54 for predicting no change"}}, "known_limit": "Against measurements of liquid metals on crystals with a gap, this method's works of separation did worse than predicting no change. They are those of ideal, clean faces, and can be many times the measured ones, above all on diamond, SiC and nitrides.", "warnings": ["Nothing tests how far the two crystals would react in time, or whether this interface could be grown. Other faces, endings or oxygen contents can give very different values."], "caution": "Some of these results are doubtful; see the notes after them.", "substrate": {"formula": "RuSi", "space_group": "P2_13", "lattice_lengths_A": [4.701, 4.701, 4.701], "face": "(110)", "cells_in_the_ending": 1, "outer_planes_before_relaxing": "Si, RuSi at 0.6 Å, Ru₂ at 1.4 Å, RuSi at 2.2 Å", "on_the_relaxed_bare_face": "each element's outermost atom lies at a depth of 0.0 Å for Si and 0.5 Å for Ru", "hse06_gap_eV": 0.7, "r2scan_rvv10_gap_without_spin_orbit_coupling_eV": 0.3, "spin_orbit_coupling_included": true, "bare_ionisation_energy_eV": 5.49, "bare_electron_affinity_eV": 4.8}, "film": {"formula": "Nb3B4", "space_group": "Immm", "lattice_lengths_A": [3.141, 3.298, 14.069], "face": "(001)", "cells_in_the_ending": 1, "outer_planes_before_relaxing": "Nb, B at 0.7 Å, B at 1.7 Å, Nb at 2.6 Å", "on_the_relaxed_bare_face": "each element's outermost atom lies at a depth of 0.0 Å for Nb and 0.7 Å for B", "note": "The lattice lengths are the unstrained crystal's, and the bare levels the strained film's.", "bare_work_function_eV": 4.03}, "fit": "6 cells of Nb₃B₄(001) on 2 of RuSi(110), with [010] along [1-10], in 62.5 Å² and 196 atoms; the film is strained by +0.8% and −0.2% in the plane and +0.0% along its normal", "values": {"electron_barrier_eV": 0.43, "hole_barrier_eV": 0.26, "work_of_separation_J_per_m2": 4.41, "shortest_distance_across_A": 2.31, "interface_dipole_eV": -1.2}, "standard_errors": {"electron_barrier_eV": 0.2, "hole_barrier_eV": 0.2, "interface_dipole_eV": 0.2}, "definitions": {"electron_barrier_eV": "The substrate's conduction edge less the Fermi level.", "hole_barrier_eV": "The Fermi level less the substrate's valence edge.", "work_of_separation_J_per_m2": "The energy to part the interface into two relaxed slabs, with the film still strained.", "shortest_distance_across_A": "The shortest distance between an atom of the substrate and one of the film.", "interface_dipole_eV": "How far joining raises the film's levels against the substrate's, from where a common vacuum level puts them.", "standard_errors": "Rough allowances for tied endings, a field in a slab, charge in r²SCAN's bands or a semimetal's gap on the k-mesh. They aren't statistical, and leave out the method's own error."}, "search": ["the learned potential PET-MAD, with D3's dispersion, relaxed 32 placings, and has a work of separation of 4.66 J/m² for this one", "RuSi ends, before relaxing and in one cell of its face, in Si, RuSi at 0.6 Å, Ru₂ at 1.4 Å, RuSi at 2.2 Å", "Nb₃B₄ ends, before relaxing and in one cell of its face, in Nb, B at 0.7 Å, B at 1.7 Å, Nb at 2.6 Å"], "other_endings": [], "bonding": "shortest distance across 2.31 Å (B–Si, the film's atom first); contacts within 1.17 times their covalent radii and 0.7 Å of both atoms' shortest: Nb–Si 17.6 per nm² at 2.50–3.14 Å, Nb–Ru 14.4 per nm² at 2.57–3.24 Å", "structure": {"cell_A": [[0.0, 6.648, 0.0], [-9.402, 0.0, 0.0], [0.0, 0.0, 50.4]], "symbols": "Si Ru Si Ru Ru Ru Si Si Si Ru Si Ru Ru Ru Si Si Si Ru Si Ru Ru Ru Si Si Si Ru Si Ru Ru Ru Si Si Si Ru Si Ru Ru Ru Si Si Si Ru Si Ru Ru Ru Si Si Si Ru Si Ru Ru Ru Si Si Si Ru Si Ru Ru Ru Si Si Si Ru Si Ru Ru Ru Si Si Si Ru Si Ru Ru Ru Si Si Si Ru Si Ru Ru Ru Si Si Si Ru Si Ru Ru Ru Si Si Si Ru Si Ru Ru Ru Si Si Si Ru Si Ru Ru Ru Si Si Nb B B Nb B B Nb Nb B B Nb B B Nb Nb B B Nb B B Nb Nb B B Nb B B Nb Nb B B Nb B B Nb Nb B B Nb B B Nb Nb B B Nb B B Nb Nb B B Nb B B Nb Nb B B Nb B B Nb Nb B B Nb B B Nb Nb B B Nb B B Nb Nb B B Nb B B Nb", "substrate_atoms": 112, "positions_from_the_learned_potential_A": [[-1.86, 3.23, 7.18], [-4.18, 2.63, 7.7], [-2.81, 0.64, 7.85], [-0.48, 0.1, 8.45], [-2.8, 5.0, 8.57], [-1.78, 2.42, 9.39], [-0.39, 4.45, 9.11], [-4.26, 1.73, 9.91], [-1.91, 6.61, 10.36], [-4.16, 5.86, 10.96], [-2.75, 3.95, 10.96], [-0.56, 3.34, 11.77], [-2.9, 1.66, 11.85], [-1.79, 5.78, 12.62], [-0.41, 1.08, 12.62], [-4.29, 4.99, 13.2], [-1.94, 3.32, 13.7], [-4.14, 2.53, 14.28], [-2.76, 0.58, 14.28], [-0.56, 0.0, 15.08], [-2.92, 4.99, 15.14], [-1.79, 2.46, 15.94], [-0.41, 4.4, 15.94], [-4.29, 1.66, 16.53], [-1.94, 0.0, 17.02], [-4.14, 5.85, 17.6], [-2.76, 3.91, 17.6], [-0.56, 3.32, 18.4], [-2.92, 1.66, 18.47], [-1.79, 5.78, 19.27], [-0.41, 1.08, 19.27], [-4.29, 4.99, 19.85], [-1.94, 3.32, 20.34], [-4.14, 2.53, 20.93], [-2.76, 0.58, 20.93], [-0.56, 0.0, 21.73], [-2.92, 4.99, 21.79], [-1.79, 2.46, 22.59], [-0.41, 4.4, 22.59], [-4.29, 1.66, 23.17], [-1.94, 0.0, 23.67], [-4.14, 5.85, 24.25], [-2.76, 3.91, 24.25], [-0.52, 3.32, 25.03], [-2.91, 1.66, 25.14], [-1.83, 5.74, 25.92], [-0.41, 1.05, 25.9], [-4.25, 5.03, 26.55], [-2.09, 3.51, 26.79], [-4.26, 2.65, 27.5], [-2.81, 0.42, 27.62], [-0.47, 6.6, 28.32], [-2.9, 4.89, 28.83], [-1.81, 2.31, 28.72], [-0.41, 4.44, 29.24], [-3.82, 1.63, 29.63], [-6.56, 3.23, 7.18], [-8.88, 2.63, 7.7], [-7.51, 0.64, 7.85], [-5.18, 0.1, 8.45], [-7.5, 5.0, 8.57], [-6.48, 2.42, 9.39], [-5.09, 4.45, 9.11], [-8.96, 1.73, 9.91], [-6.61, 6.61, 10.36], [-8.86, 5.86, 10.96], [-7.45, 3.95, 10.96], [-5.26, 3.34, 11.77], [-7.6, 1.66, 11.85], [-6.49, 5.78, 12.62], [-5.11, 1.08, 12.62], [-8.99, 4.99, 13.2], [-6.64, 3.32, 13.7], [-8.84, 2.53, 14.28], [-7.46, 0.58, 14.28], [-5.27, 0.0, 15.08], [-7.62, 4.99, 15.14], [-6.49, 2.46, 15.94], [-5.11, 4.4, 15.94], [-8.99, 1.66, 16.53], [-6.64, 0.0, 17.02], [-8.84, 5.85, 17.6], [-7.46, 3.91, 17.6], [-5.27, 3.32, 18.4], [-7.62, 1.66, 18.47], [-6.49, 5.78, 19.27], [-5.11, 1.08, 19.27], [-8.99, 4.99, 19.85], [-6.64, 3.32, 20.34], [-8.84, 2.53, 20.93], [-7.46, 0.58, 20.93], [-5.27, 0.0, 21.73], [-7.62, 4.99, 21.79], [-6.49, 2.46, 22.59], [-5.11, 4.4, 22.59], [-8.99, 1.66, 23.17], [-6.64, 0.0, 23.67], [-8.84, 5.85, 24.25], [-7.46, 3.91, 24.25], [-5.26, 3.33, 25.0], [-7.6, 1.64, 25.08], [-6.49, 5.77, 25.91], [-5.14, 1.07, 25.87], [-8.95, 4.98, 26.5], [-6.59, 3.23, 26.98], [-8.74, 2.46, 27.49], [-7.45, 0.47, 27.69], [-5.14, 0.01, 28.28], [-7.61, 4.83, 28.47], [-6.5, 2.2, 29.37], [-5.32, 4.41, 28.92], [-9.19, 1.73, 29.68], [-0.19, 1.7, 43.22], [-1.76, 3.36, 42.52], [-0.2, 3.36, 41.58], [-1.76, 1.7, 40.68], [-3.33, 3.36, 39.78], [-1.76, 0.04, 38.83], [-3.33, 1.7, 38.1], [-1.76, 3.36, 36.27], [-0.19, 1.7, 35.53], [-1.76, 1.69, 34.58], [-0.2, 0.05, 33.66], [-1.77, 1.66, 32.75], [-3.36, 1.65, 31.85], [-1.76, 0.03, 30.96], [-0.19, 5.02, 43.22], [-1.76, 0.03, 42.52], [-0.2, 0.03, 41.58], [-1.76, 5.02, 40.68], [-3.33, 0.04, 39.78], [-1.76, 3.36, 38.83], [-3.33, 5.02, 38.1], [-1.76, 0.04, 36.27], [-0.2, 5.03, 35.55], [-1.76, 5.03, 34.59], [-0.2, 3.36, 33.68], [-1.76, 5.05, 32.79], [-3.31, 5.04, 31.91], [-1.81, 3.34, 31.12], [-3.33, 1.7, 43.22], [-4.9, 3.36, 42.52], [-3.33, 3.36, 41.58], [-4.9, 1.7, 40.68], [-6.46, 3.36, 39.78], [-4.9, 0.04, 38.83], [-6.46, 1.7, 38.1], [-4.89, 3.36, 36.27], [-3.33, 1.69, 35.54], [-4.9, 1.69, 34.59], [-3.33, 0.04, 33.67], [-4.91, 1.66, 32.77], [-6.46, 1.69, 31.81], [-4.95, 6.56, 31.04], [-3.33, 5.02, 43.22], [-4.9, 0.03, 42.52], [-3.33, 0.03, 41.58], [-4.9, 5.02, 40.68], [-6.46, 0.04, 39.78], [-4.9, 3.36, 38.83], [-6.46, 5.02, 38.1], [-4.89, 0.04, 36.27], [-3.32, 5.03, 35.55], [-4.89, 5.03, 34.62], [-3.32, 3.35, 33.7], [-4.88, 5.04, 32.85], [-6.46, 5.04, 31.98], [-4.84, 3.43, 31.22], [-6.46, 1.7, 43.22], [-8.03, 3.36, 42.52], [-6.46, 3.36, 41.58], [-8.03, 1.7, 40.68], [-0.2, 3.36, 39.78], [-8.03, 0.04, 38.83], [-0.19, 1.7, 38.1], [-8.03, 3.36, 36.27], [-6.46, 1.7, 35.55], [-8.03, 1.69, 34.58], [-6.46, 0.05, 33.7], [-8.01, 1.68, 32.75], [-0.16, 1.69, 31.86], [-8.0, 6.59, 31.01], [-6.46, 5.02, 43.22], [-8.03, 0.03, 42.52], [-6.46, 0.03, 41.58], [-8.03, 5.02, 40.68], [-0.2, 0.04, 39.78], [-8.03, 3.36, 38.83], [-0.19, 5.02, 38.1], [-8.03, 0.04, 36.27], [-6.46, 5.03, 35.55], [-8.04, 5.03, 34.61], [-6.47, 3.35, 33.69], [-8.04, 5.06, 32.82], [-0.22, 5.04, 31.89], [-8.0, 3.47, 31.14]], "relaxed_positions_A": [[-1.86, 3.23, 7.18], [-4.18, 2.63, 7.7], [-2.81, 0.64, 7.85], [-0.48, 0.1, 8.45], [-2.8, 5.0, 8.57], [-1.78, 2.42, 9.39], [-0.39, 4.45, 9.11], [-4.26, 1.73, 9.91], [-1.91, 6.61, 10.36], [-4.16, 5.86, 10.96], [-2.75, 3.95, 10.96], [-0.56, 3.34, 11.77], [-2.9, 1.66, 11.85], [-1.79, 5.78, 12.62], [-0.41, 1.08, 12.62], [-4.29, 4.99, 13.2], [-1.94, 3.32, 13.7], [-4.14, 2.53, 14.28], [-2.76, 0.58, 14.28], [-0.56, 0.0, 15.08], [-2.92, 4.99, 15.14], [-1.79, 2.46, 15.94], [-0.41, 4.4, 15.94], [-4.29, 1.66, 16.53], [-1.94, 0.0, 17.02], [-4.14, 5.85, 17.6], [-2.76, 3.91, 17.6], [-0.56, 3.32, 18.4], [-2.92, 1.66, 18.47], [-1.79, 5.78, 19.27], [-0.41, 1.08, 19.27], [-4.29, 4.99, 19.85], [-1.94, 3.32, 20.34], [-4.14, 2.53, 20.93], [-2.76, 0.58, 20.93], [-0.56, 0.0, 21.73], [-2.92, 4.99, 21.79], [-1.79, 2.46, 22.59], [-0.41, 4.4, 22.59], [-4.29, 1.66, 23.17], [-1.94, 0.0, 23.67], [-4.14, 5.85, 24.25], [-2.76, 3.91, 24.25], [-0.54, 3.33, 25.02], [-2.91, 1.66, 25.11], [-1.8, 5.77, 25.93], [-0.4, 1.06, 25.89], [-4.29, 5.02, 26.55], [-2.03, 3.44, 26.85], [-4.21, 2.58, 27.5], [-2.8, 0.49, 27.61], [-0.51, 6.63, 28.39], [-2.91, 4.94, 28.59], [-1.8, 2.37, 28.87], [-0.41, 4.46, 29.32], [-3.84, 1.62, 29.66], [-6.56, 3.23, 7.18], [-8.88, 2.63, 7.7], [-7.51, 0.64, 7.85], [-5.18, 0.1, 8.45], [-7.5, 5.0, 8.57], [-6.48, 2.42, 9.39], [-5.09, 4.45, 9.11], [-8.96, 1.73, 9.91], [-6.61, 6.61, 10.36], [-8.86, 5.86, 10.96], [-7.45, 3.95, 10.96], [-5.26, 3.34, 11.77], [-7.6, 1.66, 11.85], [-6.49, 5.78, 12.62], [-5.11, 1.08, 12.62], [-8.99, 4.99, 13.2], [-6.64, 3.32, 13.7], [-8.84, 2.53, 14.28], [-7.46, 0.58, 14.28], [-5.27, 0.0, 15.08], [-7.62, 4.99, 15.14], [-6.49, 2.46, 15.94], [-5.11, 4.4, 15.94], [-8.99, 1.66, 16.53], [-6.64, 0.0, 17.02], [-8.84, 5.85, 17.6], [-7.46, 3.91, 17.6], [-5.27, 3.32, 18.4], [-7.62, 1.66, 18.47], [-6.49, 5.78, 19.27], [-5.11, 1.08, 19.27], [-8.99, 4.99, 19.85], [-6.64, 3.32, 20.34], [-8.84, 2.53, 20.93], [-7.46, 0.58, 20.93], [-5.27, 0.0, 21.73], [-7.62, 4.99, 21.79], [-6.49, 2.46, 22.59], [-5.11, 4.4, 22.59], [-8.99, 1.66, 23.17], [-6.64, 0.0, 23.67], [-8.84, 5.85, 24.25], [-7.46, 3.91, 24.25], [-5.27, 3.34, 25.02], [-7.6, 1.65, 25.07], [-6.51, 5.76, 25.91], [-5.14, 1.07, 25.88], [-8.95, 4.98, 26.53], [-6.59, 3.29, 27.01], [-8.76, 2.48, 27.48], [-7.5, 0.49, 27.69], [-5.23, 0.06, 28.31], [-7.63, 4.89, 28.52], [-6.48, 2.29, 29.28], [-5.29, 4.49, 29.06], [-9.14, 1.79, 29.7], [-0.18, 1.71, 43.38], [-1.75, 3.37, 42.68], [-0.18, 3.37, 41.74], [-1.75, 1.71, 40.84], [-3.32, 3.37, 39.94], [-1.75, 0.05, 38.98], [-3.31, 1.71, 38.26], [-1.75, 3.37, 36.43], [-0.18, 1.71, 35.68], [-1.74, 1.7, 34.72], [-0.18, 0.07, 33.78], [-1.75, 1.69, 32.86], [-3.34, 1.67, 32.01], [-1.76, 0.07, 31.04], [-0.18, 5.04, 43.38], [-1.75, 0.05, 42.68], [-0.18, 0.05, 41.74], [-1.75, 5.04, 40.84], [-3.32, 0.05, 39.94], [-1.75, 3.37, 38.98], [-3.31, 5.04, 38.26], [-1.75, 0.05, 36.43], [-0.18, 5.04, 35.69], [-1.74, 5.05, 34.73], [-0.18, 3.39, 33.81], [-1.74, 5.07, 32.88], [-3.3, 5.06, 32.03], [-1.79, 3.36, 31.24], [-3.32, 1.71, 43.38], [-4.88, 3.37, 42.68], [-3.32, 3.37, 41.74], [-4.88, 1.71, 40.84], [-6.45, 3.37, 39.94], [-4.88, 0.05, 38.98], [-6.45, 1.71, 38.26], [-4.88, 3.37, 36.43], [-3.31, 1.71, 35.69], [-4.88, 1.7, 34.73], [-3.31, 0.06, 33.82], [-4.9, 1.67, 32.9], [-6.45, 1.69, 31.98], [-4.93, 6.6, 31.17], [-3.32, 5.04, 43.38], [-4.88, 0.05, 42.68], [-3.32, 0.05, 41.74], [-4.88, 5.04, 40.84], [-6.45, 0.05, 39.94], [-4.88, 3.37, 38.98], [-6.45, 5.04, 38.26], [-4.88, 0.05, 36.43], [-3.31, 5.04, 35.69], [-4.88, 5.04, 34.75], [-3.31, 3.37, 33.85], [-4.86, 5.04, 32.95], [-6.44, 5.05, 32.07], [-4.85, 3.4, 31.31], [-6.45, 1.71, 43.38], [-8.02, 3.37, 42.68], [-6.45, 3.37, 41.74], [-8.02, 1.71, 40.84], [-0.18, 3.37, 39.94], [-8.02, 0.05, 38.98], [-0.18, 1.71, 38.26], [-8.01, 3.37, 36.43], [-6.45, 1.71, 35.69], [-8.02, 1.71, 34.72], [-6.45, 0.05, 33.83], [-8.0, 1.7, 32.87], [-0.15, 1.71, 31.98], [-7.98, 6.62, 31.09], [-6.45, 5.04, 43.38], [-8.02, 0.05, 42.68], [-6.45, 0.05, 41.74], [-8.02, 5.04, 40.84], [-0.18, 0.05, 39.94], [-8.02, 3.37, 38.98], [-0.18, 5.04, 38.26], [-8.01, 0.05, 36.43], [-6.45, 5.04, 35.69], [-8.02, 5.04, 34.73], [-6.45, 3.37, 33.83], [-8.02, 5.08, 32.92], [-0.19, 5.07, 31.98], [-7.97, 3.47, 31.24]], "largest_force_eV_per_A": 0.061}, "notes_on_the_results": {"warnings": ["Alone, the slab of RuSi has states deep in its gap, as a face that isn't fully reconstructed does. Its bare levels, the dipole and the work may therefore be far from a real surface's, and so may the line-up where the crystals hardly bond.", "The Fermi level has reached r²SCAN's own valence band, whose carriers hold it back, so the barriers are less sure. The edges are read just behind the relaxed atoms."]}, "run_times": ["structure search with the learned potential PET-MAD and D3 (196 atoms): 248 s on 16 vCPUs (AMD EPYC).", "r²SCAN+rVV10 potentials and edges of a bulk crystal in our DFT code (8 atoms): 6 s on 16 vCPUs (AMD EPYC).", "HSE06 band edges of a bulk crystal in our DFT code (8 atoms): 9 s on 16 vCPUs (AMD EPYC).", "r²SCAN+rVV10 relaxation of a slab in our DFT code, 3 runs (84 to 196 atoms): 93 to 1,159 s each on 16 vCPUs (AMD EPYC, Intel Xeon).", "r²SCAN+rVV10 single point of a slab in our DFT code (196 atoms): 298 s on 60 vCPUs (Intel Xeon).", "r²SCAN+rVV10 single point of a slab in our DFT code, 2 runs (84 to 112 atoms): 92 to 194 s each on 16 vCPUs (AMD EPYC)."]}